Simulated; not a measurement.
{"material": "F-43m BP(110) on Pm-3m KNiF₃(110)", "family": "junctions of semiconductors and insulators", "design": {"substrate": "KNiF3", "film": "BP", "fit": 1}, "method": "One abrupt interface between two stoichiometric slabs in vacuum, at 0 K, with the film strained to the substrate. Indices are on the axes of each space group's standard setting. Each crystal was relaxed beforehand in r²SCAN+rVV10 in VASP. The learned potential PET-MAD ranked its faces and endings, and with D3 chose the arrangement, and but for magnetic metals and some other magnets set the film's thinning and inner displacements and each slab's far face, which DFT holds as they are. r²SCAN+rVV10 in our DFT code (PAW, 480 eV, dipole correction) relaxed up to 6 Å on each side of the interface, and the same atoms of each slab alone, for up to three pairs of endings. The values are those of the pair with the highest work of separation less the cost of its two cuts, which is the potential's less what the bare slabs gain in DFT. Band edges are those of the unstrained bulk crystals in HSE06, plus any spin–orbit shift from r²SCAN in VASP, lined up by the atoms' potentials in each slab's middle, and followed to the interface along any field there.", "check_against_measurements": {"summary": "The valence offsets were compared with published measurements on 103 pairs, whatever face was measured, and the conduction offsets on 40, many of them derived from measured gaps. They were 0.91 and 0.93 eV off (root mean square). Half of the valence offsets were within 0.38 eV, but 19 missed by over 1 eV, and the worst by 3.9 eV. Sorted afterwards, those with a face that is said to be made neutral by a partly filled plane, or with a warning of a field, did no better than predicting no change, and those with a gap of over 6 eV were about 1.2 eV off. The work and the dipole are unchecked. About a fifth of the library was added after this comparison: most of its magnets, ordered alloys and semimetals, every crystal of over 24 atoms, and those with Pr, Nd or a noble gas.", "properties": {"valence offset": {"bar": "missed, with a mean error in a change of 0.92 eV, against a bar of 0.35 and 1.76 for predicting no change", "least_change_taken_as_resolved": "0.95 eV"}, "conduction offset": {"bar": "missed, with a mean error in a change of 0.70 eV, against a bar of 0.35 and 1.42 for predicting no change", "least_change_taken_as_resolved": "0.95 eV"}}}, "known_limit": "Our DFT code often warns that a k-mesh, which is shifted off Γ, lacks the crystal's symmetry. For 107 bulk crystals with that warning, the HSE06 gaps were within 0.1 eV of VASP's. Its effect on the slabs is untested.", "warnings": ["HSE06 can miss a magnet's gap by over 1 eV. It makes those of iron(III)'s and chromium(III)'s oxides too wide, and those of manganese(II)'s compounds too narrow.", "Nothing tests how far the two crystals would react in time, or whether this interface could be grown. Other faces, endings or oxygen contents can give very different values."], "caution": "Some of these results are doubtful; see the notes after them.", "substrate": {"formula": "KNiF3", "space_group": "Pm-3m", "lattice_lengths_A": [3.974, 3.974, 3.974], "face": "(110)", "cells_in_the_ending": 1, "outer_planes_before_relaxing": "F₂, K₂Ni₂F₂ at 1.4 Å, F₄ at 2.8 Å (the cut goes through a plane of F₄, and leaves it partly filled, with F₂)", "on_the_relaxed_bare_face": "each element's outermost atom lies at a depth of 0.0 Å for F, 1.0 Å for K and 1.2 Å for Ni", "space_group_note": "The group is that without the spins. The cell was relaxed in a magnetic order of lower symmetry.", "hse06_gap_eV": 6.24, "r2scan_rvv10_gap_without_spin_orbit_coupling_eV": 3.26, "spin_orbit_coupling_included": false, "bare_ionisation_energy_eV": 8.71, "bare_electron_affinity_eV": 2.46}, "film": {"formula": "BP", "space_group": "F-43m", "lattice_lengths_A": [4.527, 4.527, 4.527], "face": "(110)", "cells_in_the_ending": 1, "outer_planes_before_relaxing": "BP, BP at 1.6 Å", "on_the_relaxed_bare_face": "each element's outermost atom lies at a depth of 0.0 Å for P and 0.5 Å for B", "note": "The lattice lengths are the unstrained crystal's, and the bare levels the strained film's.", "hse06_gap_eV": 1.95, "r2scan_rvv10_gap_without_spin_orbit_coupling_eV": 1.38, "spin_orbit_coupling_included": false, "bare_ionisation_energy_eV": 6.2, "bare_electron_affinity_eV": 4.25}, "fit": "3 cells of BP(110) on 1 of KNiF₃(110), with [1-1-2] along [1-10], in 44.7 Å² and 154 atoms; the film is strained by +1.4% and +1.4% in the plane and −0.3% along its normal", "values": {"valence_offset_eV": 3.5, "conduction_offset_eV": -0.79, "work_of_separation_J_per_m2": 1.37, "shortest_distance_across_A": 1.49, "interface_dipole_eV": 1.0, "alignment": "straddling (type I), with the lower conduction edge in BP and the higher valence edge in BP"}, "standard_errors": {}, "definitions": {"valence_offset_eV": "The film's valence edge less the substrate's.", "conduction_offset_eV": "The film's conduction edge less the substrate's.", "work_of_separation_J_per_m2": "The energy to part the interface into two relaxed slabs, with the film still strained.", "shortest_distance_across_A": "The shortest distance between an atom of the substrate and one of the film.", "interface_dipole_eV": "How far joining raises the film's levels against the substrate's, from where a common vacuum level puts them."}, "search": ["the learned potential PET-MAD, with D3's dispersion, relaxed 32 placings, and has a work of separation of 1.06 J/m² for this one", "KNiF₃ ends, before relaxing and in one cell of its face, in F₂, K₂Ni₂F₂ at 1.4 Å, F₄ at 2.8 Å (the cut goes through a plane of F₄, and leaves it partly filled, with F₂)", "BP ends, before relaxing and in one cell of its face, in BP, BP at 1.6 Å", "the potential has no spin, and was given Mg in place of Ni"], "other_endings": [], "bonding": "shortest distance across 1.49 Å (B–F, the film's atom first); contacts within 1.17 times their covalent radii and 0.7 Å of both atoms' shortest: B–F 4.5 per nm² at 1.49–1.50 Å, P–Ni 4.5 per nm² at 2.47–2.50 Å, P–K 2.2 per nm² at 2.91 Å", "magnetism": ["bulk KNiF₃ is antiferromagnetic, with 1.7 µB on Ni, which came lowest from 4 collinear starts in VASP's r²SCAN before it was relaxed, by 38 meV for each magnetic atom; longer and non-collinear orders weren't tried, and the real crystal's may differ", "in our DFT code's spheres, which differ from VASP's, its magnetic atoms nearest the interface have 1.6 µB on Ni, against 1.6 µB on Ni at the bare face; inside the slab they have 1.7 µB on Ni", "KNiF₃'s cells are counted as magnetic ones, and its slab's moments needn't cancel", "with spins started as in the bulk, the joined cell has 0.0 µB, and its parts 0.0"], "moments_of_the_structures_atoms_bohr_magnetons": [0.05, -0.05, 0.0, 1.62, 0.0, 0.0, -1.62, -0.0, 0.01, -0.02, -0.01, 0.02, 0.0, 1.67, 0.0, 0.0, -1.67, -0.0, 0.0, 0.0, -0.0, -0.0, -0.0, 1.67, -0.0, 0.0, -1.67, -0.0, 0.0, -0.0, -0.0, 0.0, 0.0, 1.68, 0.0, 0.0, -1.68, 0.0, 0.0, -0.0, -0.0, -0.0, 0.0, 1.67, -0.0, 0.0, -1.68, -0.0, 0.0, 0.0, -0.0, -0.0, -0.0, 1.68, -0.0, -0.0, -1.67, -0.0, -0.01, 0.0, 0.0, 0.02, 0.0, 1.59, -0.0, -0.0, -1.59, 0.0, -0.02, 0.02, 0.0, 0.0, -0.0, 0.0, 0.0, -0.0, -0.0, -0.0, 0.0, -0.0, -0.0, -0.0, 0.0, -0.0, -0.0, -0.0, 0.0, -0.0, -0.0, -0.0, 0.0, -0.0, -0.0, -0.0, -0.0, 0.0, 0.0, 0.0, 0.0, -0.0, -0.0, 0.0, 0.0, -0.0, -0.0, 0.0, 0.0, -0.0, -0.0, 0.0, 0.0, -0.0, -0.0, 0.0, 0.0, -0.0, -0.0, 0.0, 0.0, -0.0, 0.0, 0.01, 0.01, -0.0, -0.0, 0.04, -0.0, -0.0, -0.0, -0.0, -0.0, -0.0, -0.0, -0.0, -0.0, -0.0, 0.0, -0.0, -0.0, -0.0, 0.0, -0.0, -0.0, -0.0, 0.0, -0.0, -0.0, -0.0, -0.0, -0.0, -0.0, -0.0, -0.0, -0.04], "structure": {"cell_A": [[5.62, 0.0, 0.0], [0.0, 7.948, 0.0], [0.0, 0.0, 56.0]], "symbols": "F F K Ni F K Ni F F F F F K Ni F K Ni F F F F F K Ni F K Ni F F F F F K Ni F K Ni F F F F F K Ni F K Ni F F F F F K Ni F K Ni F F F F F K Ni F K Ni F F F B P B P B P B P B P B P B P B P B P B P B P B P B P B P B P B P B P B P B P B P B P B P B P B P B P B P B P B P B P B P B P B P B P B P B P B P B P B P B P B P B P B P", "substrate_atoms": 70, "positions_from_the_learned_potential_A": [[4.23, 3.98, 7.26], [4.23, 0.0, 7.26], [2.95, 1.99, 8.26], [5.57, 3.98, 8.55], [0.22, 5.96, 8.45], [2.95, 5.96, 8.26], [5.57, 0.0, 8.55], [0.22, 1.99, 8.45], [1.54, 0.0, 9.72], [4.31, 0.0, 9.99], [1.54, 3.97, 9.71], [4.32, 3.97, 9.99], [0.03, 5.96, 11.3], [2.82, 0.0, 11.25], [2.8, 1.99, 11.27], [0.03, 1.98, 11.3], [2.82, 3.97, 11.25], [2.8, 5.96, 11.27], [4.22, 3.97, 12.66], [1.4, 3.97, 12.66], [4.22, 0.0, 12.66], [1.4, 0.0, 12.66], [2.81, 1.99, 14.07], [0.0, 3.97, 14.07], [0.0, 5.96, 14.07], [2.81, 5.96, 14.07], [0.0, 0.0, 14.07], [0.0, 1.99, 14.07], [1.4, 0.0, 15.47], [4.22, 0.0, 15.47], [1.4, 3.97, 15.47], [4.22, 3.97, 15.47], [0.0, 5.96, 16.88], [2.81, 0.0, 16.88], [2.81, 1.99, 16.88], [0.0, 1.99, 16.88], [2.81, 3.97, 16.88], [2.81, 5.96, 16.88], [4.22, 3.97, 18.28], [1.4, 3.97, 18.28], [4.22, 0.0, 18.28], [1.4, 0.0, 18.28], [2.81, 1.99, 19.69], [0.0, 3.97, 19.69], [0.0, 5.96, 19.69], [2.81, 5.96, 19.69], [0.0, 0.0, 19.69], [0.0, 1.99, 19.69], [1.4, 7.94, 21.11], [4.23, 7.94, 21.13], [1.38, 3.98, 21.12], [4.22, 3.98, 21.1], [5.62, 5.97, 22.43], [2.81, 0.0, 22.49], [2.82, 1.98, 22.46], [0.0, 1.97, 22.47], [2.81, 3.97, 22.47], [2.8, 5.96, 22.51], [4.21, 3.93, 23.91], [1.44, 3.91, 23.96], [4.19, 0.03, 24.0], [1.41, 0.07, 23.93], [2.85, 1.99, 25.08], [5.6, 4.02, 25.3], [0.05, 5.96, 25.06], [2.76, 5.94, 25.11], [0.03, 7.91, 25.41], [5.61, 2.01, 25.44], [1.78, 7.65, 26.66], [4.03, 4.47, 26.67], [3.7, 2.68, 48.29], [5.4, 1.9, 48.74], [0.7, 2.55, 47.05], [2.54, 1.86, 47.04], [3.52, 2.55, 45.43], [5.38, 1.89, 45.44], [0.71, 2.55, 43.84], [2.58, 1.88, 43.84], [3.52, 2.55, 42.25], [5.39, 1.88, 42.25], [0.71, 2.55, 40.65], [2.58, 1.88, 40.65], [3.52, 2.55, 39.06], [5.39, 1.88, 39.06], [0.71, 2.55, 37.46], [2.58, 1.88, 37.46], [3.52, 2.55, 35.87], [5.39, 1.88, 35.87], [0.71, 2.55, 34.27], [2.58, 1.88, 34.27], [3.52, 2.55, 32.69], [5.38, 1.88, 32.68], [0.71, 2.54, 31.09], [2.58, 1.88, 31.11], [3.53, 2.58, 29.55], [5.34, 1.84, 29.49], [0.89, 2.68, 28.27], [2.57, 1.9, 28.01], [1.83, 5.33, 48.29], [3.53, 4.55, 48.74], [4.45, 5.19, 47.05], [0.67, 4.51, 47.04], [1.64, 5.2, 45.43], [3.51, 4.53, 45.44], [4.45, 5.2, 43.84], [0.7, 4.53, 43.84], [1.64, 5.2, 42.25], [3.51, 4.53, 42.25], [4.45, 5.2, 40.65], [0.7, 4.53, 40.65], [1.64, 5.2, 39.06], [3.51, 4.53, 39.06], [4.45, 5.2, 37.46], [0.7, 4.53, 37.46], [1.64, 5.2, 35.87], [3.51, 4.53, 35.87], [4.45, 5.2, 34.27], [0.7, 4.53, 34.27], [1.65, 5.19, 32.68], [3.52, 4.53, 32.68], [4.47, 5.2, 31.08], [0.72, 4.53, 31.08], [1.69, 5.2, 29.49], [3.54, 4.54, 29.5], [4.52, 5.17, 27.92], [0.77, 4.53, 27.88], [5.57, 0.03, 48.29], [1.66, 7.2, 48.74], [2.57, 7.84, 47.05], [4.41, 7.16, 47.04], [5.39, 7.85, 45.43], [1.64, 7.18, 45.44], [2.58, 7.85, 43.84], [4.45, 7.18, 43.84], [5.39, 7.85, 42.25], [1.64, 7.18, 42.25], [2.58, 7.85, 40.65], [4.45, 7.18, 40.65], [5.39, 7.85, 39.06], [1.64, 7.18, 39.06], [2.58, 7.85, 37.46], [4.45, 7.18, 37.46], [5.39, 7.85, 35.87], [1.64, 7.18, 35.87], [2.58, 7.85, 34.27], [4.45, 7.18, 34.27], [5.39, 7.84, 32.67], [1.64, 7.18, 32.67], [2.57, 7.84, 31.07], [4.44, 7.18, 31.06], [5.35, 7.81, 29.43], [1.6, 7.17, 29.48], [2.55, 7.89, 27.94], [4.42, 7.19, 27.76]], "relaxed_positions_A": [[4.23, 3.98, 7.26], [4.23, 0.0, 7.26], [2.95, 1.99, 8.26], [5.57, 3.98, 8.55], [0.22, 5.96, 8.45], [2.95, 5.96, 8.26], [5.57, 0.0, 8.55], [0.22, 1.99, 8.45], [1.54, 0.0, 9.72], [4.31, 0.0, 9.99], [1.54, 3.97, 9.71], [4.32, 3.97, 9.99], [0.03, 5.96, 11.3], [2.82, 0.0, 11.25], [2.8, 1.99, 11.27], [0.03, 1.98, 11.3], [2.82, 3.97, 11.25], [2.8, 5.96, 11.27], [4.22, 3.97, 12.66], [1.4, 3.97, 12.66], [4.22, 0.0, 12.66], [1.4, 0.0, 12.66], [2.81, 1.99, 14.07], [0.0, 3.97, 14.07], [0.0, 5.96, 14.07], [2.81, 5.96, 14.07], [0.0, 0.0, 14.07], [0.0, 1.99, 14.07], [1.4, 0.0, 15.47], [4.22, 0.0, 15.47], [1.4, 3.97, 15.47], [4.22, 3.97, 15.47], [0.0, 5.96, 16.88], [2.81, 0.0, 16.88], [2.81, 1.99, 16.88], [0.0, 1.99, 16.88], [2.81, 3.97, 16.88], [2.81, 5.96, 16.88], [4.22, 3.97, 18.28], [1.4, 3.97, 18.28], [4.22, 0.0, 18.28], [1.4, 0.0, 18.28], [2.81, 1.99, 19.69], [0.0, 3.97, 19.69], [0.0, 5.96, 19.69], [2.81, 5.96, 19.69], [0.0, 0.0, 19.69], [0.0, 1.99, 19.69], [1.42, 7.95, 21.09], [4.23, 7.94, 21.12], [1.39, 3.98, 21.11], [4.21, 3.99, 21.08], [5.62, 5.99, 22.48], [2.8, 0.01, 22.52], [2.83, 1.99, 22.42], [0.01, 1.97, 22.55], [2.82, 3.97, 22.49], [2.8, 5.96, 22.46], [4.26, 3.93, 23.89], [1.43, 3.91, 23.97], [4.19, 0.03, 24.02], [1.36, 0.08, 23.91], [2.85, 2.0, 25.01], [5.66, 4.05, 25.43], [0.04, 5.97, 25.07], [2.75, 5.96, 25.03], [-0.06, 7.89, 25.6], [5.61, 2.01, 25.54], [1.8, 7.61, 26.64], [3.95, 4.49, 26.65], [3.7, 2.67, 48.23], [5.4, 1.88, 48.69], [0.7, 2.53, 47.0], [2.54, 1.85, 46.99], [3.52, 2.54, 45.38], [5.38, 1.87, 45.39], [0.71, 2.53, 43.79], [2.57, 1.87, 43.79], [3.52, 2.53, 42.2], [5.38, 1.87, 42.2], [0.71, 2.53, 40.6], [2.57, 1.87, 40.6], [3.52, 2.53, 39.01], [5.38, 1.87, 39.01], [0.71, 2.53, 37.41], [2.57, 1.87, 37.41], [3.52, 2.53, 35.81], [5.38, 1.87, 35.81], [0.71, 2.53, 34.22], [2.57, 1.87, 34.22], [3.52, 2.54, 32.64], [5.38, 1.86, 32.63], [0.72, 2.53, 31.04], [2.58, 1.87, 31.06], [3.53, 2.57, 29.5], [5.33, 1.82, 29.45], [0.89, 2.64, 28.24], [2.61, 1.92, 27.91], [1.83, 5.32, 48.23], [3.53, 4.53, 48.69], [4.45, 5.18, 47.0], [0.67, 4.5, 46.99], [1.64, 5.19, 45.38], [3.51, 4.52, 45.39], [4.45, 5.18, 43.79], [0.7, 4.52, 43.79], [1.64, 5.18, 42.2], [3.51, 4.52, 42.2], [4.45, 5.18, 40.6], [0.7, 4.52, 40.6], [1.64, 5.18, 39.01], [3.51, 4.52, 39.01], [4.45, 5.18, 37.41], [0.7, 4.52, 37.41], [1.64, 5.18, 35.81], [3.51, 4.52, 35.81], [4.45, 5.18, 34.22], [0.7, 4.52, 34.22], [1.65, 5.18, 32.61], [3.52, 4.52, 32.63], [4.46, 5.19, 31.03], [0.7, 4.52, 31.01], [1.68, 5.19, 29.42], [3.53, 4.54, 29.45], [4.5, 5.17, 27.86], [0.73, 4.48, 27.79], [5.57, 0.02, 48.23], [1.65, 7.18, 48.69], [2.57, 7.83, 47.0], [4.41, 7.15, 46.99], [5.39, 7.84, 45.38], [1.64, 7.17, 45.39], [2.58, 7.83, 43.79], [4.45, 7.17, 43.79], [5.39, 7.83, 42.2], [1.64, 7.17, 42.2], [2.58, 7.83, 40.6], [4.45, 7.17, 40.6], [5.39, 7.83, 39.01], [1.64, 7.17, 39.01], [2.58, 7.83, 37.41], [4.45, 7.17, 37.41], [5.39, 7.83, 35.81], [1.64, 7.17, 35.81], [2.58, 7.83, 34.22], [4.45, 7.17, 34.22], [5.38, 7.83, 32.61], [1.63, 7.17, 32.62], [2.57, 7.83, 31.02], [4.44, 7.16, 31.01], [5.36, 7.8, 29.38], [1.62, 7.16, 29.42], [2.56, 7.91, 27.89], [4.44, 7.2, 27.69]], "largest_force_eV_per_A": 0.116}, "notes_on_the_results": {"warnings": ["KNiF₃'s bare levels, and so the dipole, are those of its partly filled plane, and may be far from a real surface's. So may the line-up, where the crystals hardly bond.", "The joined cell has rearranged, moving an atom of F in KNiF₃ by 2.4 Å, and another search could end elsewhere.", "Alone, the slab of KNiF₃ has rearranged, moving an atom of F by 2.7 Å, much as in the joined cell. Its bare levels are that slab's, and the work is measured against it."]}, "run_times": ["structure search with the learned potential PET-MAD and D3 (154 atoms): 516 s on 16 vCPUs (Intel Xeon).", "r²SCAN+rVV10 potentials and edges of a bulk crystal in our DFT code, 2 runs (2 to 10 atoms): 6 to 12 s each on 16 vCPUs (Intel Xeon).", "HSE06 band edges of a bulk crystal in our DFT code, 2 runs (2 to 10 atoms): 7 to 20 s each on 16 vCPUs (AMD EPYC, Intel Xeon).", "r²SCAN+rVV10 relaxation of a slab in our DFT code, 3 runs (70 to 154 atoms): 37 to 2,090 s each on 16 vCPUs (AMD EPYC, Intel Xeon).", "r²SCAN+rVV10 single point of a slab in our DFT code, 3 runs (70 to 154 atoms): 27 to 345 s each on 16 vCPUs (AMD EPYC)."]}